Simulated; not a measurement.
{"material": "P6₃/mmc Ti₂AlN(0001) on P6₃/m Ca₅P₃O₁₂F(0001)", "family": "metals on semiconductors and insulators", "design": {"substrate": "Ca5P3O12F", "film": "Ti2AlN", "fit": 1}, "method": "One abrupt interface between two stoichiometric slabs in vacuum, at 0 K, with the film strained to the substrate. Indices are on the axes of each space group's standard setting. Each crystal was relaxed beforehand in r²SCAN+rVV10 in VASP. The learned potential PET-MAD ranked its faces and endings, and with D3 chose the arrangement, and but for magnetic metals and some other magnets set the film's thinning and inner displacements and each slab's far face, which DFT holds as they are. r²SCAN+rVV10 in our DFT code (PAW, 480 eV, dipole correction) relaxed up to 6 Å on each side of the interface, and the same atoms of each slab alone, for up to three pairs of endings. The values are those of the pair with the highest work of separation less the cost of its two cuts, which is the potential's less what the bare slabs gain in DFT. Band edges are those of the unstrained bulk crystals in HSE06, plus any spin–orbit shift from r²SCAN in VASP, lined up by the atoms' potentials in each slab's middle, and followed to the interface along any field there.", "check_against_measurements": {"summary": "The barriers were compared with published measurements on 249 pairs, whatever face was measured and with a pair's two barriers related by its measured gap, and were 0.45 eV off for electrons and 0.53 for holes (root mean square), with the largest misses on wide gaps. Their differences between two substrates under one metal beat predicting none, though for electrons only narrowly without the gaps of over 5 eV, but those between two metals on one substrate didn't: they were 0.44 eV off against 0.38, though 70% of those measured at 0.2 eV or more had the right sign. The works were compared with those of 62 pairs, mostly from liquid drops on ceramics or glass and then raised by 28% (the median by which the solid metals' calculated surface energies exceed their liquids' measured surface tensions), and were 0.76 J/m² too high on average, most of all on nitrides, SiC and diamond, and their differences were worse than predicting none (1.04 against 0.54 J/m²). The dipole is unchecked. Where two metals' barriers were calculated to differ by 0.65 eV or more, the measured difference was typically a third of that, so a ranking of metals is the calculation's, and may not hold in real contacts. The 25 electron barriers that were calculated at 0.6 eV or less, with 1.5 eV or more for holes, were 0.5 eV too low on average. About a fifth of the library was added after this comparison: most of its magnets, ordered alloys and semimetals, every crystal of over 24 atoms, and those with Pr, Nd or a noble gas. Eleven electron barriers with those metals, seven of them Cr's, were then 0.77 eV off, or 0.43 without Cr on BN, which was 2.2 eV too low. Three more were stopped unfinished.", "properties": {"electron barrier": {"bar": "missed, with an error in a change of substrate of 0.63 eV, against a bar of 0.40 and 1.31 for predicting no change", "least_change_taken_as_resolved": "0.65 eV"}, "hole barrier": {"bar": "missed, with an error in a change of substrate of 0.80 eV, against a bar of 0.40 and 1.71 for predicting no change", "least_change_taken_as_resolved": "0.8 eV"}}, "failed": {"a barrier's change between two metals on one substrate": "an error of 0.44 eV, against a bar of 0.40 and 0.38 for predicting no change", "work of separation": "an error in a change of 1.04 J/m², against a bar of 0.45 and 0.54 for predicting no change"}}, "known_limit": "Against measurements of liquid metals on crystals with a gap, this method's works of separation did worse than predicting no change. They are those of ideal, clean faces, and can be many times the measured ones, above all on diamond, SiC and nitrides.", "warnings": ["Only those faces of Ca₅P₃O₁₂F that have small cells were tried, so it may have one of lower energy.", "Nothing tests how far the two crystals would react in time, or whether this interface could be grown. Other faces, endings or oxygen contents can give very different values."], "caution": "Some of these results are doubtful; see the notes after them.", "substrate": {"formula": "Ca5P3O12F", "space_group": "P6_3/m", "lattice_lengths_A": [9.32, 9.32, 6.859], "face": "(0001)", "cells_in_the_ending": 1, "outer_planes_before_relaxing": "Ca, O₃ at 0.5 Å, Ca₃P₃O₆F at 1.7 Å, O₃ at 3.0 Å (the cut goes through a plane of Ca₂, and leaves it partly filled, with Ca)", "on_the_relaxed_bare_face": "each element's outermost atom lies at a depth of 0.0 Å for Ca, 0.2 Å for O, 1.3 Å for F and 1.4 Å for P", "hse06_gap_eV": 7.54, "r2scan_rvv10_gap_without_spin_orbit_coupling_eV": 6.38, "spin_orbit_coupling_included": false, "bare_ionisation_energy_eV": 7.17, "bare_electron_affinity_eV": -0.38}, "film": {"formula": "Ti2AlN", "space_group": "P6_3/mmc", "lattice_lengths_A": [2.975, 2.975, 13.605], "face": "(0001)", "cells_in_the_ending": 1, "outer_planes_before_relaxing": "Ti, N at 1.2 Å, Ti at 2.3 Å", "on_the_relaxed_bare_face": "each element's outermost atom lies at a depth of 0.0 Å for Ti, 1.1 Å for N and 4.4 Å for Al", "note": "The lattice lengths are the unstrained crystal's, and the bare levels the strained film's.", "bare_work_function_eV": 4.92}, "fit": "9 cells of Ti₂AlN(0001) on 1 of Ca₅P₃O₁₂F(0001), with [2-1-10] along [11-20], in 75.2 Å² and 198 atoms; the film is strained by +4.4% and +4.4% in the plane and −2.4% along its normal", "values": {"electron_barrier_eV": 2.02, "hole_barrier_eV": 5.53, "work_of_separation_J_per_m2": 0.79, "shortest_distance_across_A": 2.12, "interface_dipole_eV": 3.28}, "standard_errors": {}, "definitions": {"electron_barrier_eV": "The substrate's conduction edge less the Fermi level.", "hole_barrier_eV": "The Fermi level less the substrate's valence edge.", "work_of_separation_J_per_m2": "The energy to part the interface into two relaxed slabs, with the film still strained.", "shortest_distance_across_A": "The shortest distance between an atom of the substrate and one of the film.", "interface_dipole_eV": "How far joining raises the film's levels against the substrate's, from where a common vacuum level puts them."}, "search": ["the learned potential PET-MAD, with D3's dispersion, relaxed 32 placings of 2 pairs of endings, and has a work of separation of 1.09 J/m² for this one", "Ca₅P₃O₁₂F ends, before relaxing and in one cell of its face, in Ca, O₃ at 0.5 Å, Ca₃P₃O₆F at 1.7 Å, O₃ at 3.0 Å (the cut goes through a plane of Ca₂, and leaves it partly filled, with Ca)", "Ti₂AlN ends, before relaxing and in one cell of its face, in Ti, N at 1.2 Å, Ti at 2.3 Å"], "other_endings": ["in the same DFT with Ti₂AlN ending in Al, Ti at 2.2 Å, which ranks 0.19 J/m² behind: electron barrier 2.94 eV, hole barrier 4.61 eV, dipole +1.43 eV and work of separation 0.61 J/m², with a bare work function of 3.99 eV for Ti₂AlN and Al–O nearest across (its joined cell's furthest atom, of Al, moved 1.69 Å; less sure, for a rearranged joined cell)"], "bonding": "shortest distance across 2.12 Å (Ti–F, the film's atom first); contacts within 1.17 times their covalent radii and 0.7 Å of both atoms' shortest: Ti–F 1.3 per nm² at 2.12 Å, Ti–O 6.6 per nm² at 2.14–2.37 Å, Ti–Ca 4.0 per nm² at 2.73–3.27 Å", "structure": {"cell_A": [[9.32, 0.0, 0.0], [-4.66, 8.071, 0.0], [0.0, 0.0, 46.08]], "symbols": "Ca O O O Ca Ca Ca P P P O O O O O O F O O O Ca Ca O O O Ca Ca Ca P P P O O O O O O F O O O Ca Ca O O O Ca Ca Ca P P P O O O O O O F O O O Ca Ca O O O Ca Ca Ca P P P O O O O O O F O O O Ca Ca O O O Ca Ca Ca P P P O O O O O O F O O O Ca Ca O O O Ca Ca Ca P P P O O O O O O F O O O Ca Al Ti N Ti Al Ti N Ti Al Ti N Ti Al Ti N Ti Al Ti N Ti Al Ti N Ti Al Ti N Ti Al Ti N Ti Al Ti N Ti Al Ti N Ti Al Ti N Ti Al Ti N Ti Al Ti N Ti Al Ti N Ti Al Ti N Ti Al Ti N Ti Al Ti N Ti Al Ti N Ti", "substrate_atoms": 126, "positions_from_the_learned_potential_A": [[-0.0, 5.38, 6.64], [1.78, 7.11, 6.79], [0.6, 2.98, 6.78], [-2.39, 6.06, 6.78], [3.58, 6.06, 8.13], [2.27, 0.08, 8.13], [8.11, 1.94, 8.13], [-2.68, 5.19, 8.02], [1.51, 3.16, 8.02], [1.17, 7.8, 8.03], [2.84, 2.43, 7.93], [5.79, 1.25, 7.94], [5.34, 4.39, 7.93], [-0.25, 7.18, 8.19], [-1.43, 4.27, 8.19], [1.67, 4.7, 8.19], [9.32, 0.0, 7.9], [0.73, 2.65, 9.26], [-2.73, 6.12, 9.26], [1.99, 7.37, 9.27], [4.66, 2.69, 9.51], [0.0, 5.38, 9.85], [3.88, 5.35, 10.25], [7.36, 2.03, 10.25], [2.74, 0.69, 10.25], [1.09, 2.0, 11.47], [2.38, 8.01, 11.48], [-3.47, 6.12, 11.48], [7.32, 2.97, 11.47], [3.09, 4.85, 11.47], [3.57, 0.25, 11.47], [1.67, 5.43, 11.49], [-0.88, 6.8, 11.48], [-0.79, 3.91, 11.49], [4.92, 1.0, 11.43], [6.0, 3.76, 11.42], [3.06, 3.31, 11.42], [-4.66, 8.07, 11.5], [2.78, 0.69, 12.71], [3.87, 5.31, 12.71], [7.33, 2.06, 12.71], [0.0, 5.38, 13.19], [4.66, 2.69, 13.2], [1.88, 7.38, 13.67], [0.79, 2.76, 13.67], [-2.67, 6.01, 13.67], [3.57, 6.06, 14.91], [2.28, 0.06, 14.91], [8.13, 1.95, 14.91], [-2.66, 5.1, 14.91], [1.58, 3.22, 14.91], [1.09, 7.83, 14.91], [2.99, 2.63, 14.91], [5.54, 1.28, 14.91], [5.44, 4.16, 14.91], [-0.27, 7.09, 14.91], [-1.34, 4.3, 14.91], [1.61, 4.76, 14.91], [0.0, 0.0, 14.91], [0.79, 2.76, 16.14], [-2.67, 6.01, 16.14], [1.88, 7.38, 16.14], [4.66, 2.69, 16.62], [0.0, 5.38, 16.62], [3.87, 5.31, 17.1], [7.33, 2.06, 17.1], [2.78, 0.69, 17.1], [1.09, 2.01, 18.33], [2.38, 8.01, 18.33], [-3.47, 6.12, 18.33], [7.32, 2.97, 18.33], [3.08, 4.85, 18.33], [3.57, 0.24, 18.33], [1.67, 5.44, 18.33], [-0.88, 6.79, 18.33], [-0.78, 3.91, 18.33], [4.93, 0.98, 18.33], [6.0, 3.77, 18.33], [3.05, 3.31, 18.33], [0.0, 0.0, 18.33], [2.78, 0.69, 19.57], [3.87, 5.31, 19.57], [7.33, 2.06, 19.57], [0.0, 5.38, 20.05], [4.66, 2.69, 20.05], [1.88, 7.38, 20.53], [0.79, 2.76, 20.53], [-2.67, 6.01, 20.53], [3.55, 6.1, 21.74], [2.21, 0.05, 21.64], [8.14, 1.95, 21.7], [-2.69, 5.16, 21.81], [1.58, 3.16, 21.79], [1.07, 7.82, 21.75], [2.98, 2.5, 21.8], [5.59, 1.28, 21.73], [5.36, 4.27, 21.82], [-0.31, 7.14, 21.76], [-1.4, 4.32, 21.88], [1.67, 4.7, 21.85], [9.29, 0.01, 21.72], [0.79, 2.65, 23.01], [-2.71, 6.14, 22.99], [1.81, 7.35, 23.02], [4.74, 2.65, 23.27], [0.02, 5.44, 23.56], [3.89, 6.04, 24.4], [7.36, 1.92, 23.93], [2.15, 0.47, 25.06], [1.17, 2.52, 25.34], [2.24, 8.02, 25.24], [-3.3, 6.18, 25.29], [7.32, 2.97, 25.04], [3.06, 5.11, 25.29], [3.53, 0.06, 25.57], [1.62, 5.54, 25.33], [-0.91, 6.67, 25.24], [-0.74, 3.79, 25.17], [4.64, 0.96, 24.97], [6.09, 3.89, 24.78], [3.17, 3.65, 24.76], [4.2, 7.98, 26.55], [3.58, 0.24, 27.15], [3.67, 5.12, 26.76], [6.99, 2.16, 26.33], [4.71, 2.88, 26.27], [-1.07, 2.89, 39.44], [6.69, 1.99, 37.26], [6.69, 3.79, 36.13], [-1.08, 2.89, 35.03], [6.69, 2.0, 32.85], [-1.09, 2.89, 30.64], [6.68, 3.8, 29.57], [6.68, 1.99, 28.41], [2.03, 2.89, 39.44], [0.47, 1.99, 37.26], [0.47, 3.79, 36.13], [2.03, 2.89, 35.03], [0.48, 2.0, 32.85], [2.02, 2.9, 30.7], [0.48, 3.8, 29.56], [0.51, 2.08, 28.56], [5.14, 2.89, 39.44], [3.58, 1.99, 37.26], [3.58, 3.79, 36.13], [5.13, 2.89, 35.03], [3.58, 2.0, 32.85], [5.14, 2.9, 30.66], [3.57, 3.78, 29.58], [3.51, 1.92, 28.6], [0.48, 0.2, 39.44], [3.58, 7.38, 37.26], [8.24, 1.1, 36.13], [0.47, 0.2, 35.03], [3.58, 7.38, 32.85], [0.45, 0.2, 30.64], [8.24, 1.1, 29.5], [3.54, 7.41, 28.41], [3.59, 0.2, 39.44], [-2.63, 7.38, 37.26], [2.03, 1.1, 36.13], [3.58, 0.2, 35.03], [-2.63, 7.38, 32.85], [3.58, 0.18, 30.69], [1.98, 1.1, 29.61], [-2.55, 7.34, 28.54], [6.69, 0.2, 39.44], [0.47, 7.38, 37.26], [5.13, 1.1, 36.13], [6.69, 0.2, 35.03], [0.48, 7.38, 32.85], [6.71, 0.2, 30.65], [5.16, 1.09, 29.6], [0.51, 7.47, 28.48], [-2.63, 5.58, 39.44], [5.13, 4.69, 37.26], [5.13, 6.48, 36.13], [-2.63, 5.58, 35.03], [5.14, 4.69, 32.85], [-2.64, 5.59, 30.68], [5.13, 6.51, 29.53], [5.16, 4.73, 28.53], [0.48, 5.58, 39.44], [-1.08, 4.69, 37.26], [-1.08, 6.48, 36.13], [0.47, 5.58, 35.03], [-1.08, 4.69, 32.85], [0.5, 5.58, 30.59], [-1.06, 6.46, 29.55], [-1.15, 4.7, 28.47], [3.59, 5.58, 39.44], [2.03, 4.69, 37.26], [2.03, 6.48, 36.13], [3.58, 5.58, 35.03], [2.03, 4.69, 32.85], [3.57, 5.59, 30.63], [2.04, 6.48, 29.5], [2.1, 4.56, 28.4]], "relaxed_positions_A": [[-0.0, 5.38, 6.64], [1.78, 7.11, 6.79], [0.6, 2.98, 6.78], [-2.39, 6.06, 6.78], [3.58, 6.06, 8.13], [2.27, 0.08, 8.13], [8.11, 1.94, 8.13], [-2.68, 5.19, 8.02], [1.51, 3.16, 8.02], [1.17, 7.8, 8.03], [2.84, 2.43, 7.93], [5.79, 1.25, 7.94], [5.34, 4.39, 7.93], [-0.25, 7.18, 8.19], [-1.43, 4.27, 8.19], [1.67, 4.7, 8.19], [9.32, 0.0, 7.9], [0.73, 2.65, 9.26], [-2.73, 6.12, 9.26], [1.99, 7.37, 9.27], [4.66, 2.69, 9.51], [0.0, 5.38, 9.85], [3.88, 5.35, 10.25], [7.36, 2.03, 10.25], [2.74, 0.69, 10.25], [1.09, 2.0, 11.47], [2.38, 8.01, 11.48], [-3.47, 6.12, 11.48], [7.32, 2.97, 11.47], [3.09, 4.85, 11.47], [3.57, 0.25, 11.47], [1.67, 5.43, 11.49], [-0.88, 6.8, 11.48], [-0.79, 3.91, 11.49], [4.92, 1.0, 11.43], [6.0, 3.76, 11.42], [3.06, 3.31, 11.42], [-4.66, 8.07, 11.5], [2.78, 0.69, 12.71], [3.87, 5.31, 12.71], [7.33, 2.06, 12.71], [0.0, 5.38, 13.19], [4.66, 2.69, 13.2], [1.88, 7.38, 13.67], [0.79, 2.76, 13.67], [-2.67, 6.01, 13.67], [3.57, 6.06, 14.91], [2.28, 0.06, 14.91], [8.13, 1.95, 14.91], [-2.66, 5.1, 14.91], [1.58, 3.22, 14.91], [1.09, 7.83, 14.91], [2.99, 2.63, 14.91], [5.54, 1.28, 14.91], [5.44, 4.16, 14.91], [-0.27, 7.09, 14.91], [-1.34, 4.3, 14.91], [1.61, 4.76, 14.91], [0.0, 0.0, 14.91], [0.79, 2.76, 16.14], [-2.67, 6.01, 16.14], [1.88, 7.38, 16.14], [4.66, 2.69, 16.62], [0.0, 5.38, 16.62], [3.87, 5.31, 17.1], [7.33, 2.06, 17.1], [2.78, 0.69, 17.1], [1.09, 2.01, 18.33], [2.38, 8.01, 18.33], [-3.47, 6.12, 18.33], [7.32, 2.97, 18.33], [3.08, 4.85, 18.33], [3.57, 0.24, 18.33], [1.67, 5.44, 18.33], [-0.88, 6.79, 18.33], [-0.78, 3.91, 18.33], [4.93, 0.98, 18.33], [6.0, 3.77, 18.33], [3.05, 3.31, 18.33], [0.0, 0.0, 18.33], [2.78, 0.69, 19.57], [3.87, 5.31, 19.57], [7.33, 2.06, 19.57], [0.0, 5.38, 20.05], [4.66, 2.69, 20.05], [1.88, 7.38, 20.53], [0.79, 2.76, 20.53], [-2.67, 6.01, 20.53], [3.53, 6.07, 21.84], [2.21, 0.06, 21.7], [8.14, 1.94, 21.75], [-2.68, 5.16, 21.81], [1.57, 3.13, 21.81], [1.07, 7.84, 21.75], [3.0, 2.52, 21.77], [5.56, 1.3, 21.69], [5.38, 4.26, 21.8], [-0.3, 7.14, 21.75], [-1.38, 4.32, 21.85], [1.61, 4.67, 21.91], [9.28, -0.03, 21.67], [0.82, 2.51, 23.0], [-2.68, 6.14, 22.99], [1.83, 7.4, 23.0], [4.75, 2.67, 23.32], [-0.04, 5.48, 23.62], [3.95, 5.82, 24.21], [7.22, 1.97, 23.88], [2.18, 0.52, 25.19], [1.08, 2.5, 25.49], [2.19, 8.01, 25.26], [-3.4, 6.31, 25.35], [7.27, 3.01, 25.03], [3.07, 5.03, 25.19], [3.57, 0.08, 25.64], [1.66, 5.57, 25.19], [-0.94, 6.69, 25.3], [-0.75, 3.78, 25.04], [4.66, 0.95, 24.94], [6.05, 3.94, 24.84], [3.08, 3.53, 24.76], [4.15, 7.72, 26.28], [3.8, 0.33, 27.2], [3.71, 5.05, 26.63], [7.01, 2.16, 26.3], [4.68, 2.86, 26.31], [-0.75, 3.0, 39.58], [7.02, 2.11, 37.4], [7.02, 3.9, 36.27], [-0.75, 3.01, 35.17], [7.02, 2.11, 32.99], [-0.78, 3.01, 30.77], [7.03, 3.9, 29.65], [7.03, 2.13, 28.44], [2.36, 3.0, 39.58], [0.8, 2.11, 37.4], [0.8, 3.9, 36.27], [2.36, 3.01, 35.17], [0.8, 2.11, 32.99], [2.36, 3.04, 30.82], [0.8, 3.92, 29.7], [0.84, 2.13, 28.72], [5.47, 3.0, 39.58], [3.91, 2.11, 37.4], [3.91, 3.9, 36.27], [5.46, 3.01, 35.17], [3.91, 2.11, 32.99], [5.49, 3.0, 30.79], [3.9, 3.92, 29.66], [3.88, 2.06, 28.8], [0.81, 0.31, 39.58], [3.91, 7.49, 37.4], [8.57, 1.21, 36.27], [0.8, 0.32, 35.17], [3.91, 7.49, 32.99], [0.78, 0.28, 30.8], [8.56, 1.22, 29.64], [3.98, 7.62, 28.39], [3.91, 0.31, 39.58], [-2.3, 7.49, 37.4], [2.36, 1.21, 36.27], [3.91, 0.32, 35.17], [-2.3, 7.49, 32.99], [3.91, 0.28, 30.83], [2.32, 1.18, 29.76], [-2.32, 7.5, 28.64], [7.02, 0.31, 39.58], [0.8, 7.49, 37.4], [5.46, 1.21, 36.27], [7.02, 0.32, 35.17], [0.8, 7.49, 32.99], [7.04, 0.32, 30.74], [5.51, 1.19, 29.67], [0.81, 7.5, 28.61], [-2.3, 5.69, 39.58], [5.46, 4.8, 37.4], [5.46, 6.59, 36.27], [-2.3, 5.7, 35.17], [5.46, 4.8, 32.99], [-2.3, 5.7, 30.78], [5.43, 6.62, 29.65], [5.51, 4.78, 28.65], [0.81, 5.69, 39.58], [-0.75, 4.8, 37.4], [-0.75, 6.59, 36.27], [0.8, 5.7, 35.17], [-0.75, 4.8, 32.99], [0.82, 5.7, 30.76], [-0.75, 6.58, 29.64], [-0.71, 4.79, 28.57], [3.91, 5.69, 39.58], [2.36, 4.8, 37.4], [2.36, 6.59, 36.27], [3.91, 5.7, 35.17], [2.36, 4.8, 32.99], [3.89, 5.72, 30.73], [2.39, 6.61, 29.56], [2.32, 4.73, 28.51]], "largest_force_eV_per_A": 0.06}, "notes_on_the_results": {"warnings": ["Ca₅P₃O₁₂F's bare levels, and so the dipole, are those of its partly filled plane, and may be far from a real surface's. So may the line-up, where the crystals hardly bond.", "The joined cell has rearranged, moving an atom of O in Ca₅P₃O₁₂F by 1.4 Å, and another search could end elsewhere."]}, "run_times": ["structure search with the learned potential PET-MAD and D3 (198 atoms): 839 s on 16 vCPUs (AMD EPYC).", "r²SCAN+rVV10 potentials and edges of a bulk crystal in our DFT code (42 atoms): 20 s on 16 vCPUs (AMD EPYC).", "HSE06 band edges of a bulk crystal in our DFT code (42 atoms): 17 s on 60 vCPUs (AMD EPYC).", "r²SCAN+rVV10 relaxation of a slab in our DFT code (198 atoms): 2,658 s on 16 vCPUs (Intel Xeon).", "r²SCAN+rVV10 single point of a slab in our DFT code, 5 runs (72 to 198 atoms): 25 to 660 s each on 16 vCPUs (Intel Xeon).", "r²SCAN+rVV10 relaxation of a slab in our DFT code, 4 runs (72 to 198 atoms): 41 to 1,559 s each on 16 vCPUs (Intel Xeon)."]}